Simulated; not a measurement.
{"material": "F-43m BP(110) on P4₁2₁2 MgAs₄(100)", "family": "junctions of semiconductors and insulators", "design": {"substrate": "MgAs4", "film": "BP", "fit": 1}, "method": "One abrupt interface between two stoichiometric slabs in vacuum, at 0 K, with the film strained to the substrate. Indices are on the axes of each space group's standard setting. Each crystal was relaxed beforehand in r²SCAN+rVV10 in VASP. The learned potential PET-MAD ranked its faces and endings, and with D3 chose the arrangement, and but for magnetic metals and some other magnets set the film's thinning and inner displacements and each slab's far face, which DFT holds as they are. r²SCAN+rVV10 in our DFT code (PAW, 480 eV, dipole correction) relaxed up to 6 Å on each side of the interface, and the same atoms of each slab alone, for up to three pairs of endings. The values are those of the pair with the highest work of separation less the cost of its two cuts, which is the potential's less what the bare slabs gain in DFT. Band edges are those of the unstrained bulk crystals in HSE06, plus any spin–orbit shift from r²SCAN in VASP, lined up by the atoms' potentials in each slab's middle, and followed to the interface along any field there.", "check_against_measurements": {"summary": "The valence offsets were compared with published measurements on 103 pairs, whatever face was measured, and the conduction offsets on 40, many of them derived from measured gaps. They were 0.91 and 0.93 eV off (root mean square). Half of the valence offsets were within 0.38 eV, but 19 missed by over 1 eV, and the worst by 3.9 eV. Sorted afterwards, those with a face that is said to be made neutral by a partly filled plane, or with a warning of a field, did no better than predicting no change, and those with a gap of over 6 eV were about 1.2 eV off. The work and the dipole are unchecked. About a fifth of the library was added after this comparison: most of its magnets, ordered alloys and semimetals, every crystal of over 24 atoms, and those with Pr, Nd or a noble gas.", "properties": {"valence offset": {"bar": "missed, with a mean error in a change of 0.92 eV, against a bar of 0.35 and 1.76 for predicting no change", "least_change_taken_as_resolved": "0.95 eV"}, "conduction offset": {"bar": "missed, with a mean error in a change of 0.70 eV, against a bar of 0.35 and 1.42 for predicting no change", "least_change_taken_as_resolved": "0.95 eV"}}}, "known_limit": "Our DFT code often warns that a k-mesh, which is shifted off Γ, lacks the crystal's symmetry. For 107 bulk crystals with that warning, the HSE06 gaps were within 0.1 eV of VASP's. Its effect on the slabs is untested.", "warnings": ["Nothing tests how far the two crystals would react in time, or whether this interface could be grown. Other faces, endings or oxygen contents can give very different values."], "caution": "Some of these results are doubtful; see the notes after them.", "substrate": {"formula": "MgAs4", "space_group": "P4_12_12", "lattice_lengths_A": [5.401, 5.401, 15.846], "face": "(100)", "cells_in_the_ending": 1, "outer_planes_before_relaxing": "Mg, As at 0.9 Å, As₂ at 1.5 Å, As at 2.0 Å (the cut goes through a plane of As₃, and leaves it partly filled, with As)", "on_the_relaxed_bare_face": "each element's outermost atom lies at a depth of 0.0 Å for As and 0.2 Å for Mg", "hse06_gap_eV": 1.4, "r2scan_rvv10_gap_without_spin_orbit_coupling_eV": 1.08, "spin_orbit_coupling_included": true, "bare_ionisation_energy_eV": 4.85, "bare_electron_affinity_eV": 3.45}, "film": {"formula": "BP", "space_group": "F-43m", "lattice_lengths_A": [4.527, 4.527, 4.527], "face": "(110)", "cells_in_the_ending": 1, "outer_planes_before_relaxing": "BP, BP at 1.6 Å", "on_the_relaxed_bare_face": "each element's outermost atom lies at a depth of 0.0 Å for P and 0.5 Å for B", "note": "The lattice lengths are the unstrained crystal's, and the bare levels the strained film's.", "hse06_gap_eV": 1.95, "r2scan_rvv10_gap_without_spin_orbit_coupling_eV": 1.38, "spin_orbit_coupling_included": false, "bare_ionisation_energy_eV": 6.03, "bare_electron_affinity_eV": 4.08}, "fit": "6 cells of BP(110) on 1 of MgAs₄(100), with [1-1-2] along [010], in 85.6 Å² and 258 atoms; the film is strained by +1.0% and −2.6% in the plane and +0.4% along its normal", "values": {"valence_offset_eV": -0.28, "conduction_offset_eV": 0.27, "work_of_separation_J_per_m2": 0.87, "shortest_distance_across_A": 2.07, "interface_dipole_eV": 0.9, "alignment": "straddling (type I), with the lower conduction edge in MgAs₄ and the higher valence edge in MgAs₄"}, "standard_errors": {}, "definitions": {"valence_offset_eV": "The film's valence edge less the substrate's.", "conduction_offset_eV": "The film's conduction edge less the substrate's.", "work_of_separation_J_per_m2": "The energy to part the interface into two relaxed slabs, with the film still strained.", "shortest_distance_across_A": "The shortest distance between an atom of the substrate and one of the film.", "interface_dipole_eV": "How far joining raises the film's levels against the substrate's, from where a common vacuum level puts them."}, "search": ["the learned potential PET-MAD, with D3's dispersion, relaxed 64 placings of 2 pairs of endings, and has a work of separation of 0.94 J/m² for this one", "MgAs₄ ends, before relaxing and in one cell of its face, in Mg, As at 0.9 Å, As₂ at 1.5 Å, As at 2.0 Å (the cut goes through a plane of As₃, and leaves it partly filled, with As)", "BP ends, before relaxing and in one cell of its face, in BP, BP at 1.6 Å"], "other_endings": ["in the same DFT with MgAs₄ ending in Mg, As at 1.1 Å, As at 1.5 Å, As at 2.0 Å (the cut goes through a plane of As₂, and leaves it partly filled, with As), which ranks 0.17 J/m² behind: valence offset −0.21 eV, conduction offset +0.34 eV, dipole +0.71 eV and work of separation 0.65 J/m², with a bare ionisation energy of 5.11 eV for MgAs₄ and B–As nearest across (its joined cell's furthest atom, of As, moved 1.82 Å; less sure, for a field in a slab, next to no gap in the joined cell, states deep in a bare slab's gap and a rearranged joined cell)"], "bonding": "shortest distance across 2.07 Å (B–As, the film's atom first); contacts within 1.17 times their covalent radii and 0.7 Å of both atoms' shortest: B–As 2.3 per nm² at 2.07–2.09 Å, P–As 2.3 per nm² at 2.29–2.34 Å, P–Mg 2.3 per nm² at 2.49–2.80 Å", "structure": {"cell_A": [[5.401, 0.0, 0.0], [0.0, 15.846, 0.0], [0.0, 0.0, 60.48]], "symbols": "Mg As As As As Mg As As As As As As As As Mg Mg As As As As As As As As Mg Mg As As As As As As As As Mg Mg As As As As As As As As Mg Mg As As As As As As As As Mg Mg As As As As As As As As Mg Mg As As As As As As As As Mg Mg As As As As As As As As Mg As As As As Mg B P B P B P B P B P B P B P B P B P B P B P B P B P B P B P B P B P B P B P B P B P B P B P B P B P B P B P B P B P B P B P B P B P B P B P B P B P B P B P B P B P B P B P B P B P B P B P B P B P B P B P B P B P B P B P B P B P B P B P B P B P B P B P B P B P B P B P B P B P B P B P B P B P B P B P B P B P B P B P B P B P B P B P B P", "substrate_atoms": 90, "positions_from_the_learned_potential_A": [[1.71, 11.59, 7.15], [3.16, 13.8, 6.95], [0.35, 0.22, 8.19], [2.86, 9.39, 7.67], [4.82, 12.49, 8.15], [1.17, 8.07, 9.21], [2.42, 14.98, 8.95], [5.26, 2.16, 9.32], [3.48, 10.89, 9.49], [4.89, 5.96, 9.63], [0.49, 13.81, 9.93], [1.85, 3.29, 10.18], [0.07, 10.02, 10.57], [3.17, 7.16, 10.84], [4.32, 0.04, 10.92], [1.68, 11.9, 11.56], [0.38, 4.74, 11.54], [2.81, 1.98, 11.98], [4.46, 8.67, 12.29], [3.26, 13.89, 12.43], [2.16, 5.94, 12.67], [0.95, 0.75, 12.91], [2.58, 9.9, 13.09], [5.04, 12.63, 13.5], [3.77, 3.96, 13.62], [1.07, 7.92, 14.18], [2.34, 15.1, 14.31], [5.28, 1.98, 14.71], [3.65, 11.14, 14.89], [4.86, 5.94, 15.13], [0.54, 13.87, 15.37], [1.75, 3.22, 15.61], [0.12, 9.9, 15.79], [3.06, 7.18, 16.2], [4.33, 0.0, 16.32], [1.63, 11.88, 16.89], [0.36, 4.71, 17.01], [2.82, 1.98, 17.41], [4.45, 8.67, 17.59], [3.24, 13.86, 17.83], [2.16, 5.94, 18.07], [0.95, 0.75, 18.31], [2.58, 9.9, 18.49], [5.04, 12.63, 18.9], [3.77, 3.96, 19.02], [1.07, 7.92, 19.59], [2.34, 15.1, 19.71], [5.28, 1.98, 20.11], [3.65, 11.14, 20.29], [4.86, 5.94, 20.53], [0.54, 13.87, 20.78], [1.75, 3.22, 21.01], [0.12, 9.9, 21.19], [3.06, 7.18, 21.6], [4.33, 0.0, 21.72], [1.63, 11.88, 22.29], [0.36, 4.71, 22.41], [2.82, 1.98, 22.81], [4.45, 8.67, 22.99], [3.24, 13.86, 23.23], [2.16, 5.94, 23.48], [0.95, 0.75, 23.71], [2.58, 9.9, 23.89], [5.04, 12.63, 24.3], [3.77, 3.96, 24.42], [1.07, 7.92, 24.99], [2.34, 15.1, 25.11], [5.28, 1.98, 25.51], [3.65, 11.14, 25.69], [4.78, 5.98, 25.82], [0.58, 13.85, 26.18], [1.73, 3.27, 26.4], [0.08, 9.85, 26.59], [2.98, 7.26, 26.86], [4.23, 15.81, 27.05], [1.7, 11.69, 27.62], [0.3, 4.82, 27.71], [2.9, 2.13, 28.26], [4.4, 8.56, 28.36], [3.35, 13.59, 28.46], [1.87, 6.31, 28.76], [1.09, 1.57, 29.85], [2.63, 9.82, 29.46], [5.24, 12.4, 29.37], [3.37, 4.51, 29.88], [2.76, 14.72, 30.53], [0.53, 3.83, 30.63], [4.37, 10.72, 30.89], [0.42, 14.39, 30.52], [3.68, 1.63, 30.85], [2.27, 6.59, 53.05], [0.6, 5.81, 53.53], [5.19, 6.47, 51.79], [3.39, 5.78, 51.76], [2.48, 6.47, 50.14], [0.67, 5.8, 50.16], [5.18, 6.47, 48.55], [3.37, 5.79, 48.55], [2.48, 6.47, 46.94], [0.67, 5.79, 46.94], [5.18, 6.47, 45.33], [3.37, 5.79, 45.33], [2.48, 6.47, 43.73], [0.67, 5.79, 43.73], [5.18, 6.47, 42.12], [3.37, 5.79, 42.12], [2.48, 6.47, 40.51], [0.67, 5.79, 40.51], [5.18, 6.47, 38.9], [3.37, 5.79, 38.9], [2.48, 6.47, 37.29], [0.67, 5.8, 37.3], [5.18, 6.48, 35.71], [3.37, 5.8, 35.68], [2.49, 6.46, 34.05], [0.69, 5.8, 34.1], [5.0, 6.57, 32.76], [3.33, 5.77, 32.35], [4.07, 9.23, 53.05], [2.4, 8.45, 53.53], [1.59, 9.11, 51.79], [5.19, 8.42, 51.76], [4.28, 9.11, 50.14], [2.47, 8.44, 50.16], [1.58, 9.11, 48.55], [5.17, 8.44, 48.55], [4.28, 9.11, 46.94], [2.47, 8.44, 46.94], [1.58, 9.11, 45.33], [5.17, 8.44, 45.33], [4.28, 9.11, 43.73], [2.47, 8.44, 43.73], [1.58, 9.11, 42.12], [5.17, 8.44, 42.12], [4.28, 9.11, 40.51], [2.47, 8.44, 40.51], [1.58, 9.11, 38.9], [5.17, 8.44, 38.9], [4.29, 9.11, 37.3], [2.48, 8.44, 37.3], [1.59, 9.11, 35.69], [5.18, 8.44, 35.69], [4.3, 9.11, 34.06], [2.5, 8.42, 34.06], [1.41, 9.22, 32.74], [5.15, 8.43, 32.35], [2.27, 14.51, 53.05], [0.6, 13.73, 53.53], [5.19, 14.39, 51.79], [3.39, 13.71, 51.76], [2.48, 14.39, 50.14], [0.67, 13.72, 50.16], [5.18, 14.39, 48.55], [3.37, 13.72, 48.55], [2.48, 14.39, 46.94], [0.67, 13.72, 46.94], [5.18, 14.39, 45.33], [3.37, 13.72, 45.33], [2.48, 14.39, 43.73], [0.67, 13.72, 43.73], [5.18, 14.39, 42.12], [3.37, 13.72, 42.12], [2.48, 14.39, 40.51], [0.67, 13.72, 40.51], [5.18, 14.39, 38.9], [3.37, 13.72, 38.9], [2.49, 14.39, 37.29], [0.68, 13.71, 37.29], [5.2, 14.39, 35.68], [3.39, 13.72, 35.67], [2.5, 14.38, 34.05], [0.7, 13.71, 34.06], [5.21, 14.43, 32.51], [3.46, 13.64, 32.47], [0.47, 11.87, 53.05], [4.2, 11.09, 53.53], [3.39, 11.75, 51.79], [1.59, 11.07, 51.76], [0.68, 11.75, 50.14], [4.27, 11.08, 50.16], [3.38, 11.75, 48.55], [1.57, 11.08, 48.55], [0.68, 11.75, 46.94], [4.27, 11.08, 46.94], [3.38, 11.75, 45.33], [1.57, 11.08, 45.33], [0.68, 11.75, 43.73], [4.27, 11.08, 43.73], [3.38, 11.75, 42.12], [1.57, 11.08, 42.12], [0.68, 11.75, 40.51], [4.27, 11.08, 40.51], [3.38, 11.75, 38.9], [1.57, 11.08, 38.9], [0.68, 11.75, 37.3], [4.27, 11.08, 37.3], [3.38, 11.75, 35.69], [1.57, 11.08, 35.69], [0.68, 11.75, 34.08], [4.27, 11.08, 34.08], [3.36, 11.68, 32.45], [1.51, 11.08, 32.41], [4.07, 1.31, 53.05], [2.4, 0.53, 53.53], [1.59, 1.19, 51.79], [5.19, 0.5, 51.76], [4.28, 1.19, 50.14], [2.47, 0.52, 50.16], [1.58, 1.18, 48.55], [5.17, 0.51, 48.55], [4.28, 1.18, 46.94], [2.47, 0.51, 46.94], [1.58, 1.18, 45.33], [5.17, 0.51, 45.33], [4.28, 1.18, 43.73], [2.47, 0.51, 43.73], [1.58, 1.18, 42.12], [5.17, 0.51, 42.12], [4.28, 1.18, 40.51], [2.47, 0.51, 40.51], [1.58, 1.18, 38.9], [5.17, 0.51, 38.9], [4.28, 1.18, 37.31], [2.48, 0.51, 37.3], [1.57, 1.18, 35.69], [5.17, 0.51, 35.73], [4.28, 1.2, 34.17], [2.49, 0.51, 34.06], [1.46, 1.28, 32.62], [5.13, 0.55, 32.56], [0.47, 3.95, 53.05], [4.2, 3.17, 53.53], [3.39, 3.83, 51.79], [1.59, 3.14, 51.76], [0.68, 3.83, 50.14], [4.27, 3.16, 50.16], [3.38, 3.82, 48.55], [1.57, 3.15, 48.55], [0.68, 3.82, 46.94], [4.27, 3.15, 46.94], [3.38, 3.82, 45.33], [1.57, 3.15, 45.33], [0.68, 3.82, 43.73], [4.27, 3.15, 43.73], [3.38, 3.82, 42.12], [1.57, 3.15, 42.12], [0.68, 3.82, 40.51], [4.27, 3.15, 40.51], [3.38, 3.82, 38.9], [1.57, 3.15, 38.9], [0.68, 3.83, 37.31], [4.27, 3.15, 37.3], [3.37, 3.84, 35.71], [1.56, 3.15, 35.72], [0.64, 3.86, 34.16], [4.25, 3.15, 34.1], [3.34, 3.85, 32.57], [1.56, 3.18, 32.59]], "relaxed_positions_A": [[1.71, 11.59, 7.15], [3.16, 13.8, 6.95], [0.35, 0.22, 8.19], [2.86, 9.39, 7.67], [4.82, 12.49, 8.15], [1.17, 8.07, 9.21], [2.42, 14.98, 8.95], [5.26, 2.16, 9.32], [3.48, 10.89, 9.49], [4.89, 5.96, 9.63], [0.49, 13.81, 9.93], [1.85, 3.29, 10.18], [0.07, 10.02, 10.57], [3.17, 7.16, 10.84], [4.32, 0.04, 10.92], [1.68, 11.9, 11.56], [0.38, 4.74, 11.54], [2.81, 1.98, 11.98], [4.46, 8.67, 12.29], [3.26, 13.89, 12.43], [2.16, 5.94, 12.67], [0.95, 0.75, 12.91], [2.58, 9.9, 13.09], [5.04, 12.63, 13.5], [3.77, 3.96, 13.62], [1.07, 7.92, 14.18], [2.34, 15.1, 14.31], [5.28, 1.98, 14.71], [3.65, 11.14, 14.89], [4.86, 5.94, 15.13], [0.54, 13.87, 15.37], [1.75, 3.22, 15.61], [0.12, 9.9, 15.79], [3.06, 7.18, 16.2], [4.33, 0.0, 16.32], [1.63, 11.88, 16.89], [0.36, 4.71, 17.01], [2.82, 1.98, 17.41], [4.45, 8.67, 17.59], [3.24, 13.86, 17.83], [2.16, 5.94, 18.07], [0.95, 0.75, 18.31], [2.58, 9.9, 18.49], [5.04, 12.63, 18.9], [3.77, 3.96, 19.02], [1.07, 7.92, 19.59], [2.34, 15.1, 19.71], [5.28, 1.98, 20.11], [3.65, 11.14, 20.29], [4.86, 5.94, 20.53], [0.54, 13.87, 20.78], [1.75, 3.22, 21.01], [0.12, 9.9, 21.19], [3.06, 7.18, 21.6], [4.33, 0.0, 21.72], [1.63, 11.88, 22.29], [0.36, 4.71, 22.41], [2.82, 1.98, 22.81], [4.45, 8.67, 22.99], [3.24, 13.86, 23.23], [2.16, 5.94, 23.48], [0.95, 0.75, 23.71], [2.58, 9.9, 23.89], [5.04, 12.63, 24.3], [3.77, 3.96, 24.42], [1.07, 7.92, 24.99], [2.34, 15.1, 25.11], [5.28, 1.98, 25.51], [3.65, 11.14, 25.69], [4.78, 5.98, 25.82], [0.58, 13.84, 26.19], [1.72, 3.26, 26.47], [0.06, 9.83, 26.63], [2.98, 7.27, 26.88], [4.21, 15.78, 27.02], [1.74, 11.62, 27.66], [0.27, 4.83, 27.74], [2.86, 2.04, 28.31], [4.4, 8.53, 28.42], [3.34, 13.57, 28.47], [1.89, 6.31, 28.8], [1.01, 1.6, 29.95], [2.59, 9.74, 29.56], [5.26, 12.42, 29.37], [3.47, 4.52, 29.83], [2.81, 14.76, 30.52], [0.67, 3.95, 30.64], [4.36, 10.75, 30.91], [0.45, 14.41, 30.56], [3.62, 1.74, 30.96], [2.27, 6.61, 53.07], [0.61, 5.82, 53.55], [5.19, 6.49, 51.81], [3.4, 5.8, 51.78], [2.49, 6.49, 50.17], [0.68, 5.82, 50.18], [5.19, 6.48, 48.57], [3.38, 5.81, 48.57], [2.49, 6.48, 46.96], [0.68, 5.81, 46.96], [5.19, 6.48, 45.35], [3.38, 5.81, 45.35], [2.49, 6.48, 43.75], [0.68, 5.81, 43.75], [5.19, 6.48, 42.14], [3.38, 5.81, 42.14], [2.49, 6.48, 40.53], [0.68, 5.81, 40.53], [5.19, 6.48, 38.92], [3.38, 5.81, 38.92], [2.49, 6.48, 37.31], [0.68, 5.81, 37.32], [5.19, 6.5, 35.72], [3.38, 5.81, 35.69], [2.5, 6.48, 34.06], [0.69, 5.82, 34.1], [4.98, 6.57, 32.75], [3.34, 5.76, 32.33], [4.07, 9.25, 53.07], [2.41, 8.47, 53.55], [1.59, 9.13, 51.81], [5.2, 8.44, 51.78], [4.29, 9.13, 50.17], [2.48, 8.46, 50.18], [1.59, 9.12, 48.57], [5.18, 8.45, 48.57], [4.29, 9.12, 46.96], [2.48, 8.45, 46.96], [1.59, 9.12, 45.35], [5.18, 8.45, 45.35], [4.29, 9.12, 43.75], [2.48, 8.45, 43.75], [1.59, 9.12, 42.14], [5.18, 8.45, 42.14], [4.29, 9.12, 40.53], [2.48, 8.45, 40.53], [1.59, 9.12, 38.92], [5.18, 8.45, 38.92], [4.29, 9.13, 37.31], [2.48, 8.45, 37.31], [1.59, 9.12, 35.7], [5.18, 8.46, 35.7], [4.29, 9.14, 34.08], [2.5, 8.43, 34.07], [1.44, 9.23, 32.71], [5.15, 8.46, 32.38], [2.27, 14.53, 53.07], [0.61, 13.75, 53.55], [5.19, 14.41, 51.81], [3.4, 13.72, 51.78], [2.49, 14.41, 50.17], [0.68, 13.74, 50.18], [5.19, 14.4, 48.57], [3.38, 13.73, 48.57], [2.49, 14.4, 46.96], [0.68, 13.73, 46.96], [5.19, 14.4, 45.35], [3.38, 13.73, 45.35], [2.49, 14.4, 43.75], [0.68, 13.73, 43.75], [5.19, 14.4, 42.14], [3.38, 13.73, 42.14], [2.49, 14.4, 40.53], [0.68, 13.73, 40.53], [5.19, 14.4, 38.92], [3.38, 13.73, 38.92], [2.49, 14.4, 37.3], [0.68, 13.73, 37.31], [5.21, 14.4, 35.7], [3.39, 13.74, 35.69], [2.51, 14.4, 34.05], [0.71, 13.72, 34.08], [5.22, 14.45, 32.53], [3.46, 13.67, 32.48], [0.47, 11.89, 53.07], [4.21, 11.11, 53.55], [3.39, 11.77, 51.81], [1.6, 11.08, 51.78], [0.69, 11.77, 50.17], [4.28, 11.1, 50.18], [3.39, 11.76, 48.57], [1.58, 11.09, 48.57], [0.69, 11.76, 46.96], [4.28, 11.09, 46.96], [3.39, 11.76, 45.35], [1.58, 11.09, 45.35], [0.69, 11.76, 43.75], [4.28, 11.09, 43.75], [3.39, 11.76, 42.14], [1.58, 11.09, 42.14], [0.69, 11.76, 40.53], [4.28, 11.09, 40.53], [3.39, 11.76, 38.92], [1.58, 11.09, 38.92], [0.69, 11.76, 37.31], [4.28, 11.1, 37.31], [3.38, 11.76, 35.7], [1.57, 11.09, 35.69], [0.68, 11.76, 34.08], [4.27, 11.1, 34.1], [3.37, 11.72, 32.47], [1.51, 11.1, 32.41], [4.07, 1.32, 53.07], [2.41, 0.54, 53.55], [1.59, 1.2, 51.81], [5.2, 0.52, 51.78], [4.29, 1.2, 50.17], [2.48, 0.53, 50.18], [1.59, 1.2, 48.57], [5.18, 0.53, 48.57], [4.29, 1.2, 46.96], [2.48, 0.53, 46.96], [1.59, 1.2, 45.35], [5.18, 0.53, 45.35], [4.29, 1.2, 43.75], [2.48, 0.53, 43.75], [1.59, 1.2, 42.14], [5.18, 0.53, 42.14], [4.29, 1.2, 40.53], [2.48, 0.53, 40.53], [1.59, 1.2, 38.92], [5.18, 0.53, 38.92], [4.29, 1.2, 37.34], [2.48, 0.53, 37.31], [1.57, 1.2, 35.7], [5.17, 0.52, 35.74], [4.26, 1.22, 34.19], [2.47, 0.53, 34.05], [1.45, 1.32, 32.56], [5.1, 0.57, 32.58], [0.47, 3.97, 53.07], [4.21, 3.18, 53.55], [3.39, 3.84, 51.81], [1.6, 3.16, 51.78], [0.69, 3.84, 50.17], [4.28, 3.17, 50.18], [3.39, 3.84, 48.57], [1.58, 3.17, 48.57], [0.69, 3.84, 46.96], [4.28, 3.17, 46.96], [3.39, 3.84, 45.35], [1.58, 3.17, 45.35], [0.69, 3.84, 43.75], [4.28, 3.17, 43.75], [3.39, 3.84, 42.14], [1.58, 3.17, 42.14], [0.69, 3.84, 40.53], [4.28, 3.17, 40.53], [3.39, 3.84, 38.92], [1.58, 3.17, 38.92], [0.68, 3.84, 37.34], [4.27, 3.17, 37.32], [3.37, 3.85, 35.72], [1.56, 3.17, 35.74], [0.64, 3.87, 34.19], [4.25, 3.17, 34.12], [3.35, 3.84, 32.55], [1.55, 3.23, 32.63]], "largest_force_eV_per_A": 0.046}, "notes_on_the_results": {"warnings": ["MgAs₄'s bare levels, and so the dipole, are those of its partly filled plane, and may be far from a real surface's. So may the line-up, where the crystals hardly bond.", "The joined cell has next to no gap in r²SCAN, so the offsets depend on how the states there are filled.", "The joined cell has rearranged, moving an atom of Mg in MgAs₄ by 2.4 Å, and another search could end elsewhere."]}, "run_times": ["structure search with the learned potential PET-MAD and D3 (258 atoms): 1,396 s on 16 vCPUs (AMD EPYC).", "r²SCAN+rVV10 potentials and edges of a bulk crystal in our DFT code, 2 runs (2 to 20 atoms): 6 to 9 s each on 16 vCPUs (AMD EPYC, Intel Xeon).", "HSE06 band edges of a bulk crystal in our DFT code, 2 runs (2 to 20 atoms): 7 to 27 s each on 16 vCPUs (AMD EPYC, Intel Xeon).", "r²SCAN+rVV10 relaxation of a slab in our DFT code, 5 runs (90 to 258 atoms): 265 to 4,030 s each on 16 vCPUs (Intel Xeon).", "r²SCAN+rVV10 single point of a slab in our DFT code, 5 runs (90 to 258 atoms): 95 to 706 s each on 16 vCPUs (Intel Xeon)."]}